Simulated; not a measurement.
{"property": "ideal tensile strength", "host": "Mo", "host_structure": "bcc", "load": "tension along [1 0 0]", "guest": "W on 1 of 16 Mo sites", "cell": "Mo15W", "series": ["The ideal strength of bcc Mo in tension along [1 0 0], with a guest on 1 of 16 Mo sites", "The ideal strength of bcc Mo in tension along [1 0 0], by its share of W on Mo sites"], "definition": "The crystal is stretched along [1 0 0], which is z, with its atoms and the other five stresses relaxed. The x axis is along [0 1 0]. The guests form an ordered, neutral superlattice, whether or not so much would dissolve. Its planes of guests can set the peak, so a random solution's strength may be quite different. The ideal strength is the first peak of the true stress against the engineering strain, along a path that keeps the cell's periodicity and the symmetry that the load leaves. It is an upper bound for a crystal with no defects, and real ones usually fail far below it.", "method": "r²SCAN, PBEsol and RPBE each relaxed the crystal and followed its own path, in VASP 6.6.1 (a patched build), in a cell of 16 atoms with 432 k-points and Methfessel–Paxton smearing of 0.2 eV. All values are from plane waves to 600 eV and the PAW datasets Mo_sv_GW and W_sv_GW. Stresses were corrected for the basis's Pulay stress. An optimiser of ours relaxed whatever the load's symmetry leaves free, until what was left should change the stress by about 1% or 0.02 GPa, though a point, even the peak, can be some 6% high where the crystal is about to give way. The highest point was then nudged, within that symmetry, and relaxed again more tightly. A fall of under 2% or 0.12 GPa isn't counted as a peak. The peak is the highest calculated point, so its strain can be off by half a step, and its stress can be about 2% low. The runs had no spin, and at the highest stress a start from parallel moments found no lower state. With no load, the cell was also relaxed from a shake, which found nothing over 0.015 eV lower. The pure host's path, on its own usual k-mesh, was tested near its highest stress, and further back if it was unstable there. The test took the phonons by finite displacements (Phonopy), at the 32 wavevectors of a supercell of 32 atoms with 216 k-points, and long waves in every direction from the elastic constants under that stress. It misses instabilities at other wavevectors, and any that has healed by that strain. Wavevectors are in the conventional cell's reciprocal vectors. There is no spin–orbit coupling, zero-point motion or temperature.", "known_errors": "Values of this sort haven't been checked against measurements. In a sample of cases, a finer k-mesh with less smearing moved most peaks by under 1%, but several metals' by up to 7%. Where a curve pauses, the mesh can also decide whether that pause counts as the first peak, and so change the value severalfold. Single points in a second code, our DFT code, on the same structures gave most peak stresses within 2%, and all over 1 GPa within 6%. A metal's first slope is less certain than its peak. In tests of a metal with a guest, the finer mesh moved changes from the pure host of under 20% by up to 2 percentage points, so a smaller change means little.", "peak_stress_GPa": {"r2SCAN": 31.5, "PBEsol": 30.1, "RPBE": 27.3}, "strain_at_the_peak_percent": {"r2SCAN": 12.5, "PBEsol": 12.5, "RPBE": 12.5}, "how_the_path_ends": {"r2SCAN, PBEsol and RPBE": "The stress passes through a smooth peak."}, "earlier_instability": "Whether a distortion that the path forbids sets in earlier wasn't tested. In r²SCAN, in the pure host, no tested phonon or long wave is clearly unstable at a strain of 12.5%, where the stress is 100% of its highest.", "pure_host_peak_stress_on_the_same_k_points_GPa": {"r2SCAN": 31.6, "PBEsol": 30.1, "RPBE": 27.4}, "agreement_on_the_change": "Every method is within 2 percentage points of zero.", "unstrained_crystal": {"space_group": "Pm-3m (221)", "conventional_cell_to_which_the_indices_refer_as_a_mean_over_the_supercell": {"r2SCAN": {"a_ang": 3.152}, "PBEsol": {"a_ang": 3.132}, "RPBE": {"a_ang": 3.177}}, "volume_that_the_guest_adds_good_to_about_1_r2SCAN_ang3": 0.2, "structure_r2SCAN": {"cell_ang": [[0.0, 6.304, 0.0], [6.304, 0.0, 0.0], [0.0, 0.0, -6.304]], "atoms_ang": ["Mo 1.577 4.727 -4.727", "Mo 4.727 1.577 -4.727", "Mo 0.000 0.000 -3.152", "Mo 1.577 1.577 -1.577", "Mo 3.152 0.000 0.000", "Mo 0.000 3.152 0.000", "Mo 1.577 1.577 -4.727", "Mo 3.152 3.152 -3.152", "Mo 4.727 1.577 -1.577", "Mo 1.577 4.727 -1.577", "Mo 3.152 3.152 0.000", "Mo 4.727 4.727 -4.727", "Mo 0.000 3.152 -3.152", "Mo 3.152 0.000 -3.152", "Mo 4.727 4.727 -1.577", "W 0.000 0.000 0.000"]}}, "path_r2SCAN": {"columns": ["strain_percent", "stress_GPa", "energy_meV_per_atom", "volume_change_percent", "strain_along_x_percent", "strain_along_y_percent", "the_Mo–Mo_bond_that_stretches_most_ang"], "rows": ["0.0 | 0.03 | 0.0 | 0.0 | 0.0 | 0.0 | 3.15", "1.0 | 4.21 | 2.1 | 0.5 | -0.2 | -0.2 | 3.182", "2.5 | 9.96 | 12.4 | 1.3 | -0.6 | -0.6 | 3.229", "5.0 | 18.2 | 46.7 | 2.6 | -1.2 | -1.2 | 3.31", "7.5 | 24.7 | 98.0 | 3.7 | -1.8 | -1.8 | 3.391", "10.0 | 29.4 | 161.7 | 4.7 | -2.4 | -2.4 | 3.473", "12.5 | 31.5 | 232.5 | 5.4 | -3.2 | -3.2 | 3.572", "15.0 | 30.8 | 303.4 | 5.7 | -4.1 | -4.1 | 3.662"]}, "path_PBEsol_strain_percent_and_stress_GPa": "0.0 0.01; 1.0 4.19; 2.5 9.85; 5.0 17.8; 7.5 24.2; 10.0 28.5; 11.2 29.7; 12.5 30.1; 13.8 29.4; 15.0 28.0", "path_RPBE_strain_percent_and_stress_GPa": "0.0 0.0; 1.0 3.78; 2.5 8.92; 5.0 16.2; 7.5 21.9; 10.0 25.8; 11.2 26.9; 12.5 27.3; 13.8 26.9; 15.0 25.9", "at_the_highest_stress_r2SCAN": {"space_group": "P4/mmm (123)", "stresses_xx_yy_zz_yz_xz_xy_GPa_tension_positive": [0.04, 0.04, 31.5, 0.0, 0.0, 0.0], "bonds_in_the_cell_with_their_lengths_unstrained_and_here_ang": ["4 Mo–Mo: 3.15 to 3.57", "2 Mo–W: 3.15 to 3.55", "6 Mo–Mo: 3.15 to 3.55", "4 Mo–Mo: 3.15 to 3.52", "32 Mo–Mo: 2.73 to 2.80", "24 Mo–Mo: 2.73 to 2.78", "8 Mo–W: 2.73 to 2.78", "28 Mo–Mo: 3.15 to 3.05", "4 Mo–W: 3.15 to 3.05"], "structure": {"cell_ang": [[0.0, 6.102, 0.0], [6.102, 0.0, 0.0], [0.0, 0.0, -7.092]], "atoms_ang": ["Mo 1.525 4.577 -5.332", "Mo 4.577 1.525 -5.332", "Mo 0.000 0.000 -3.546", "Mo 1.525 1.525 -1.760", "Mo 3.051 0.000 0.000", "Mo 0.000 3.051 0.000", "Mo 1.525 1.525 -5.332", "Mo 3.051 3.051 -3.546", "Mo 4.577 1.525 -1.760", "Mo 1.525 4.577 -1.760", "Mo 3.051 3.051 0.000", "Mo 4.577 4.577 -5.332", "Mo 0.000 3.051 -3.546", "Mo 3.051 0.000 -3.546", "Mo 4.577 4.577 -1.760", "W 0.000 0.000 0.000"]}}, "run_times": ["r²SCAN relaxation of the crystal, in VASP, 2 runs (1 atoms): 29 to 178 s each on 16 vCPUs (AMD EPYC).", "r²SCAN relaxations of the crystal with its guest, in VASP (16 atoms): 1,900 s on 32 vCPUs (AMD EPYC).", "r²SCAN relaxations along the path, in VASP, 3 runs (16 atoms): 616 to 1,682 s each on 32 vCPUs (AMD EPYC, Intel Xeon).", "r²SCAN relaxations along the path, in VASP, 2 runs (1 atoms): 404 to 839 s each on 16 vCPUs (AMD EPYC).", "r²SCAN phonons and stiffness of the unstrained crystal, in VASP (32 atoms): 2,504 s on 32 vCPUs (Intel Xeon).", "r²SCAN phonons and stiffness of the strained crystal, in VASP (32 atoms): 2,670 s on 32 vCPUs (Intel Xeon).", "r²SCAN single point at the peak, and a trial of moments, in VASP (16 atoms): 1,206 s on 32 vCPUs (AMD EPYC).", "PBEsol relaxation of the crystal, in VASP (16 atoms): 329 s on 32 vCPUs (AMD EPYC).", "PBEsol relaxations along the path, in VASP, 2 runs (16 atoms): 1,244 to 1,535 s each on 32 vCPUs (AMD EPYC, Intel Xeon).", "PBEsol relaxation of the crystal, in VASP (1 atoms): 20 s on 16 vCPUs (AMD EPYC).", "PBEsol relaxations along the path, in VASP (1 atoms): 135 s on 16 vCPUs (AMD EPYC).", "RPBE relaxation of the crystal, in VASP (16 atoms): 267 s on 32 vCPUs (AMD EPYC).", "RPBE relaxations along the path, in VASP, 2 runs (16 atoms): 1,367 to 1,556 s each on 32 vCPUs (AMD EPYC).", "RPBE relaxation of the crystal, in VASP (1 atoms): 20 s on 16 vCPUs (AMD EPYC).", "RPBE relaxations along the path, in VASP (1 atoms): 184 s on 16 vCPUs (AMD EPYC)."]}